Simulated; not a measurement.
{"series": "Al clusters on bare InP(110)", "what_changes": "the number of atoms", "about": "These values are gathered from the members' own records, and the series may have further members that aren't given here. A pair of members is compared in the methods that have both. The methods disagree on it if two put it in opposite orders, each by more than any stated margin, and it's otherwise too close to tell if one is within that margin. Signs are counted likewise. A percentage is null where the mean size is within the margin. Agreement between methods doesn't show that they're right.", "quantities": [{"quantity": "binding of the last atom, against a lone adatom, in eV", "methods_and_checks": ["Slab DFT in our DFT code, on the lowest flat and heaped clusters that a search with learned potentials and DFT found. Each semilocal method relaxed those, and any hybrid's or VASP's values are single points. A positive binding is a gain. One that breaks or much stretches a bond of the slab counts as reacted, and is used only where no other was found, or where most clusters react. A cluster is heaped if an atom sits on top of others, or stands over 1.2 Å above one and clearly further from the slab, so an upright one counts. Any other is called flat, and can be tilted, puckered or even three-dimensional. Either may be a saddle. This method missed our own marks against measurements. In r²SCAN+rVV10, dimers' binding on metals had a median error of 47% (0.09 eV; always guessing the measured median gives 34%), too strong in 6 of 14, with the right sign in 10 of 11 changes over 0.1 eV. Lone atoms' binding, nearly all on metals, had a median error of 26% (0.53 eV; always guessing the measured median gives 15%), too strong in 21 of 26, with the right sign in 48 of 62 changes over 0.1 eV. Whether the flat cluster of six is the lower gave the observed wetting in 50 of 59 pairs, and wrongly said 'wets' in 9 and 'does not wet' in 0, while guessing that metals alone are wetted gets 50. No nitride, silica or passivated face was among these. The search can miss a form's lowest cluster, and the slab, its mesh or a sheet's cell can be too small. A search of twice the effort from another seed, on 25 random pairs whose surface mostly stays intact, ended over 0.1 eV lower for 8 of 129 structures and as much higher for 1 (by at most 1.2 eV, or 11% of that one's binding against free atoms). It found 6 forms that the first hadn't, and missed 3. With a denser mesh (and a metal one layer thicker) or a wider sheet, the binding per atom of 12 clusters of four against free atoms moved by at most 0.09 eV (2%). Heaped less flat moved by at most 0.11 eV (10% of its mean size), but for one case whose new search missed the lowest heap, by 2.0 eV."], "members": [{"member": "2 atoms", "note": "Its flat form's atoms differ in height by 1.4 Å, so that form isn't a level layer. Its own record lists doubts.", "r²SCAN+rVV10": 0.24, "PBEsol": 0.26, "rev-vdW-DF2": 0.2, "HSE06+D3(BJ)": 0.33}, {"member": "3 atoms", "note": "Its flat form's atoms differ in height by 1.1 Å, so that form isn't a level layer. Its own record lists doubts.", "r²SCAN+rVV10": 0.64, "PBEsol": 0.64, "rev-vdW-DF2": 0.73}, {"member": "4 atoms", "note": "Its flat form's atoms differ in height by 1.1 Å, so that form isn't a level layer. Its heaped form reaches 1.5 Å deeper than the flat one, into the surface or a hollow of it, and so isn't a mound on top. A reacted structure lies 0.7 eV lower in r²SCAN+rVV10. Its own record lists doubts.", "r²SCAN+rVV10": 1.03, "PBEsol": 0.81, "rev-vdW-DF2": 0.62}, {"member": "5 atoms", "note": "Its flat form's atoms differ in height by 1.3 Å, so that form isn't a level layer. Its own record lists doubts.", "r²SCAN+rVV10": 0.65, "PBEsol": 0.49, "rev-vdW-DF2": 0.51}, {"member": "6 atoms", "note": "Its flat form's atoms differ in height by 1.5 Å, so that form isn't a level layer. Its own record lists doubts.", "r²SCAN+rVV10": 0.79, "PBEsol": 0.85, "rev-vdW-DF2": 0.57}], "agreement": {"margin": 0.05, "all methods": {"on_each_member's_sign": {"agree": 5, "disagree": 0}, "on_each_pair's_order": {"agree": 6, "disagree": 2, "too_close_to_tell": 2}}, "PBEsol against r²SCAN+rVV10": {"on_each_member's_sign": {"agree": 5, "disagree": 0}, "on_each_pair's_order": {"agree": 8, "disagree": 0, "too_close_to_tell": 2}, "mean_difference": -0.06, "mean_absolute_difference_as_percent_of_the_mean_size": 13.7, "mean_absolute_difference_in_changes_between_members_as_percent_of_their_mean_size": 42.8}, "rev-vdW-DF2 against r²SCAN+rVV10": {"on_each_member's_sign": {"agree": 5, "disagree": 0}, "on_each_pair's_order": {"agree": 6, "disagree": 2, "too_close_to_tell": 2}, "mean_difference": -0.144, "mean_absolute_difference_as_percent_of_the_mean_size": 26.9, "mean_absolute_difference_in_changes_between_members_as_percent_of_their_mean_size": 68.2}}}, {"quantity": "energy per atom over the bulk metal, in eV", "methods_and_checks": ["Slab DFT in our DFT code, on the lowest flat and heaped clusters that a search with learned potentials and DFT found. Each semilocal method relaxed those, and any hybrid's or VASP's values are single points. A positive binding is a gain. One that breaks or much stretches a bond of the slab counts as reacted, and is used only where no other was found, or where most clusters react. A cluster is heaped if an atom sits on top of others, or stands over 1.2 Å above one and clearly further from the slab, so an upright one counts. Any other is called flat, and can be tilted, puckered or even three-dimensional. Either may be a saddle. This method missed our own marks against measurements. In r²SCAN+rVV10, dimers' binding on metals had a median error of 47% (0.09 eV; always guessing the measured median gives 34%), too strong in 6 of 14, with the right sign in 10 of 11 changes over 0.1 eV. Lone atoms' binding, nearly all on metals, had a median error of 26% (0.53 eV; always guessing the measured median gives 15%), too strong in 21 of 26, with the right sign in 48 of 62 changes over 0.1 eV. Whether the flat cluster of six is the lower gave the observed wetting in 50 of 59 pairs, and wrongly said 'wets' in 9 and 'does not wet' in 0, while guessing that metals alone are wetted gets 50. No nitride, silica or passivated face was among these. The search can miss a form's lowest cluster, and the slab, its mesh or a sheet's cell can be too small. A search of twice the effort from another seed, on 25 random pairs whose surface mostly stays intact, ended over 0.1 eV lower for 8 of 129 structures and as much higher for 1 (by at most 1.2 eV, or 11% of that one's binding against free atoms). It found 6 forms that the first hadn't, and missed 3. With a denser mesh (and a metal one layer thicker) or a wider sheet, the binding per atom of 12 clusters of four against free atoms moved by at most 0.09 eV (2%). Heaped less flat moved by at most 0.11 eV (10% of its mean size), but for one case whose new search missed the lowest heap, by 2.0 eV."], "members": [{"member": "2 atoms", "note": "Its flat form's atoms differ in height by 1.4 Å, so that form isn't a level layer. Its own record lists doubts.", "r²SCAN+rVV10": 1.04, "PBEsol": 0.99, "rev-vdW-DF2": 0.8}, {"member": "3 atoms", "note": "Its flat form's atoms differ in height by 1.1 Å, so that form isn't a level layer. Its own record lists doubts.", "r²SCAN+rVV10": 0.86, "PBEsol": 0.82, "rev-vdW-DF2": 0.59}, {"member": "4 atoms", "note": "Its flat form's atoms differ in height by 1.1 Å, so that form isn't a level layer. Its heaped form reaches 1.5 Å deeper than the flat one, into the surface or a hollow of it, and so isn't a mound on top. A reacted structure lies 0.7 eV lower in r²SCAN+rVV10. Its own record lists doubts.", "r²SCAN+rVV10": 0.68, "PBEsol": 0.69, "rev-vdW-DF2": 0.51}, {"member": "5 atoms", "note": "Its flat form's atoms differ in height by 1.3 Å, so that form isn't a level layer. Its own record lists doubts.", "r²SCAN+rVV10": 0.65, "PBEsol": 0.68, "rev-vdW-DF2": 0.49}, {"member": "6 atoms", "note": "Its flat form's atoms differ in height by 1.5 Å, so that form isn't a level layer. Its own record lists doubts.", "r²SCAN+rVV10": 0.6, "PBEsol": 0.61, "rev-vdW-DF2": 0.46}], "agreement": {"margin": 0.04, "all methods": {"on_each_member's_sign": {"agree": 5, "disagree": 0}, "on_each_pair's_order": {"agree": 8, "disagree": 0, "too_close_to_tell": 2}}, "PBEsol against r²SCAN+rVV10": {"on_each_member's_sign": {"agree": 5, "disagree": 0}, "on_each_pair's_order": {"agree": 9, "disagree": 0, "too_close_to_tell": 1}, "mean_difference": -0.008, "mean_absolute_difference_as_percent_of_the_mean_size": 3.7, "mean_absolute_difference_in_changes_between_members_as_percent_of_their_mean_size": 19.3}, "rev-vdW-DF2 against r²SCAN+rVV10": {"on_each_member's_sign": {"agree": 5, "disagree": 0}, "on_each_pair's_order": {"agree": 8, "disagree": 0, "too_close_to_tell": 2}, "mean_difference": -0.196, "mean_absolute_difference_as_percent_of_the_mean_size": 25.6, "mean_absolute_difference_in_changes_between_members_as_percent_of_their_mean_size": 31.2}}}, {"quantity": "heaped less flat, for the whole cluster (positive if flat is lower), in eV", "methods_and_checks": ["Slab DFT in our DFT code, on the lowest flat and heaped clusters that a search with learned potentials and DFT found. Each semilocal method relaxed those, and any hybrid's or VASP's values are single points. A positive binding is a gain. One that breaks or much stretches a bond of the slab counts as reacted, and is used only where no other was found, or where most clusters react. A cluster is heaped if an atom sits on top of others, or stands over 1.2 Å above one and clearly further from the slab, so an upright one counts. Any other is called flat, and can be tilted, puckered or even three-dimensional. Either may be a saddle. This method missed our own marks against measurements. In r²SCAN+rVV10, dimers' binding on metals had a median error of 47% (0.09 eV; always guessing the measured median gives 34%), too strong in 6 of 14, with the right sign in 10 of 11 changes over 0.1 eV. Lone atoms' binding, nearly all on metals, had a median error of 26% (0.53 eV; always guessing the measured median gives 15%), too strong in 21 of 26, with the right sign in 48 of 62 changes over 0.1 eV. Whether the flat cluster of six is the lower gave the observed wetting in 50 of 59 pairs, and wrongly said 'wets' in 9 and 'does not wet' in 0, while guessing that metals alone are wetted gets 50. No nitride, silica or passivated face was among these. The search can miss a form's lowest cluster, and the slab, its mesh or a sheet's cell can be too small. A search of twice the effort from another seed, on 25 random pairs whose surface mostly stays intact, ended over 0.1 eV lower for 8 of 129 structures and as much higher for 1 (by at most 1.2 eV, or 11% of that one's binding against free atoms). It found 6 forms that the first hadn't, and missed 3. With a denser mesh (and a metal one layer thicker) or a wider sheet, the binding per atom of 12 clusters of four against free atoms moved by at most 0.09 eV (2%). Heaped less flat moved by at most 0.11 eV (10% of its mean size), but for one case whose new search missed the lowest heap, by 2.0 eV."], "members": [{"member": "3 atoms", "note": "Its flat form's atoms differ in height by 1.1 Å, so that form isn't a level layer. Its own record lists doubts.", "r²SCAN+rVV10": 0.85, "PBEsol": 0.89, "rev-vdW-DF2": 1.1}, {"member": "4 atoms", "note": "Its flat form's atoms differ in height by 1.1 Å, so that form isn't a level layer. Its heaped form reaches 1.5 Å deeper than the flat one, into the surface or a hollow of it, and so isn't a mound on top. A reacted structure lies 0.7 eV lower in r²SCAN+rVV10. Its own record lists doubts.", "r²SCAN+rVV10": 1.08, "PBEsol": 0.94, "rev-vdW-DF2": 0.79, "HSE06+D3(BJ)": 0.99}, {"member": "5 atoms", "note": "Its flat form's atoms differ in height by 1.3 Å, so that form isn't a level layer. Its own record lists doubts.", "r²SCAN+rVV10": 0.42, "PBEsol": 0.21, "rev-vdW-DF2": 0.2}, {"member": "6 atoms", "note": "Its flat form's atoms differ in height by 1.5 Å, so that form isn't a level layer. Its own record lists doubts.", "r²SCAN+rVV10": 0.36, "PBEsol": 0.19, "rev-vdW-DF2": 0.18, "HSE06+D3(BJ)": 0.25}], "agreement": {"margin": 0.05, "all methods": {"on_each_member's_sign": {"agree": 4, "disagree": 0}, "on_each_pair's_order": {"agree": 4, "disagree": 1, "too_close_to_tell": 1}}, "PBEsol against r²SCAN+rVV10": {"on_each_member's_sign": {"agree": 4, "disagree": 0}, "on_each_pair's_order": {"agree": 4, "disagree": 0, "too_close_to_tell": 2}, "mean_difference": -0.12, "mean_absolute_difference_as_percent_of_the_mean_size": 20.7, "mean_absolute_difference_in_changes_between_members_as_percent_of_their_mean_size": 30.1}, "rev-vdW-DF2 against r²SCAN+rVV10": {"on_each_member's_sign": {"agree": 4, "disagree": 0}, "on_each_pair's_order": {"agree": 4, "disagree": 1, "too_close_to_tell": 1}, "mean_difference": -0.11, "mean_absolute_difference_as_percent_of_the_mean_size": 34.7, "mean_absolute_difference_in_changes_between_members_as_percent_of_their_mean_size": 64.1}, "HSE06+D3(BJ) against r²SCAN+rVV10": {"on_each_member's_sign": {"agree": 2, "disagree": 0}, "on_each_pair's_order": {"agree": 1, "disagree": 0}, "mean_difference": -0.1, "mean_absolute_difference_as_percent_of_the_mean_size": 13.9, "mean_absolute_difference_in_changes_between_members_as_percent_of_their_mean_size": 2.8}}}]}